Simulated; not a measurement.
{"title": "A surface atom desorbs with its end groups (the surface: bare monoclinic HfO₂(-111); the earlier steps: 4 × HBr on one Hf; what leaves with it: Br₄; the atom: Hf)", "sort": "a surface atom desorbs with its end groups", "series": [{"series": "A surface atom desorbs with its end groups (the earlier steps: 4 × HBr on one cation; what leaves with it: Br₄)", "what_changes": "the surface and its site", "here": "bare monoclinic HfO₂(-111); Hf"}, {"series": "A surface atom desorbs with its end groups (the surface: bare monoclinic HfO₂(-111); the earlier steps: 4 × HX on one Hf; what leaves with it: X₄; the atom: Hf)", "what_changes": "the halogen X", "here": "Br"}], "method": "The structures were to be converged with r²SCAN+rVV10 on a slab, in the DFT code, after any search for them with a learned potential.", "no_result": "The step wasn't searched, since the product of the earlier step *HfBr + *O + HBr(g) → *HfBr–Br + *O–H rearranged as it relaxed. ", "run_times": ["search for the lowest product with the learned potential PET-MAD and D3(BJ), 3 runs (110 to 112 atoms): 327 to 448 s each on 16 vCPUs (AMD EPYC, Intel Xeon).", "r²SCAN+rVV10 relaxation, with the learned potential PET-MAD choosing the steps, 8 runs (108 to 112 atoms): 37 to 71 s each on 16 vCPUs (AMD EPYC).", "r²SCAN+rVV10 single point, with a search for lower electronic states, 8 runs (108 to 112 atoms): 70 to 157 s each on 16 vCPUs (AMD EPYC, Intel Xeon).", "r²SCAN+rVV10 relaxation of a molecule in the DFT code, with the learned potential PET-MAD choosing the steps (2 atoms): 13 s on 8 vCPUs (AMD EPYC).", "r²SCAN+rVV10 single point of a molecule in the DFT code, with a search for lower electronic states (2 atoms): 16 s on 8 vCPUs (AMD EPYC)."]}